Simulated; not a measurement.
{"formula": "Ge(SO3)2", "space_group": "P2_1/c", "property": "infrared spectrum", "method": {"name": "r²SCAN, from the harmonic vibrations at Γ and the Born charges", "program": "dft", "known_error": "In our tests of r²SCAN on 200 measured infrared and Raman lines of 41 crystals, half of the frequencies were within 1.6% and nine in ten within 7%, soft ones worst, but no intensity was compared with a measurement."}, "notes": ["By symmetry, the optical modes are 12Ag + 12Bg, seen in Raman spectra alone; and 14Au + 13Bu, seen in infrared spectra alone.", "Only a few kinds of bond are examined in naming a mode's motion, so it may also stretch others.", "The lines are at their harmonic, transverse frequencies. Stability away from Γ wasn't calculated. Intensities are areas, averaged over directions and for a mole of the formula as it's written. A relative one has the largest as 100, and is null where symmetry forbids the line. Brackets give the direction of the field that is absorbed. Only the main shares of the kinetic energy are given.", "The remaining notes are on the crystal's structure and ground state.", "The gap in r²SCAN is typically 20 to 30% too narrow, by our tests."], "structure": {"cell": {"a": 4.907, "b": 6.643, "c": 8.67, "beta": 123.88}, "sites": [["Ge", "2a", 0, 0, 0], ["S", "4e", 0.32, 0.1866, 0.8086], ["O", "4e", 0.206, 0.0934, 0.2457], ["O", "4e", 0.2771, 0.1717, 0.9733], ["O", "4e", 0.3035, 0.7152, 0.5857]], "relaxed_in": "r²SCAN", "starting_structure": "a guess, made by putting other elements into another crystal's structure, and relaxing or resizing it with learned potentials"}, "values": {"infrared_active_lines": 27, "strongest_line_cm-1": 832, "its_intensity_km_per_mol": 1989, "total_intensity_km_per_mol": 7009, "highest_polar_longitudinal_frequency_cm-1": 1011, "lines": [{"frequency_cm-1": 104, "symmetry": "Ag", "relative_intensity": null, "raman_active": true, "kinetic_energy": "O 68%, S 32%", "motion": "shifts SO₃ groups"}, {"frequency_cm-1": 115, "symmetry": "Au (∥ b)", "relative_intensity": 0, "raman_active": false, "kinetic_energy": "O 44%, Ge 36%, S 20%"}, {"frequency_cm-1": 167, "symmetry": "Ag", "relative_intensity": null, "raman_active": true, "kinetic_energy": "O 60%, S 40%", "motion": "shifts SO₃ groups"}, {"frequency_cm-1": 172, "symmetry": "Bg", "relative_intensity": null, "raman_active": true, "kinetic_energy": "O 81%, S 19%", "motion": "shifts SO₃ groups"}, {"frequency_cm-1": 176, "symmetry": "Bg", "relative_intensity": null, "raman_active": true, "kinetic_energy": "O 69%, S 31%", "motion": "turns SO₃ groups"}, {"frequency_cm-1": 179, "symmetry": "Bu (⊥ b)", "relative_intensity": 0, "raman_active": false, "kinetic_energy": "O 49%, Ge 45%"}, {"frequency_cm-1": 194, "symmetry": "Bu (⊥ b)", "relative_intensity": 1, "raman_active": false, "kinetic_energy": "O 67%, S 28%", "motion": "shifts SO₃ groups"}, {"frequency_cm-1": 198, "symmetry": "Ag", "relative_intensity": null, "raman_active": true, "kinetic_energy": "O 84%, S 16%", "motion": "turns SO₃ groups"}, {"frequency_cm-1": 200, "symmetry": "Au (∥ b)", "relative_intensity": 0, "raman_active": false, "kinetic_energy": "O 46%, Ge 32%, S 22%"}, {"frequency_cm-1": 228, "symmetry": "Au (∥ b)", "relative_intensity": 7, "raman_active": false, "kinetic_energy": "Ge 49%, O 35%, S 16%"}, {"frequency_cm-1": 234, "symmetry": "Bg", "relative_intensity": null, "raman_active": true, "kinetic_energy": "O 59%, S 41%", "motion": "shifts SO₃ groups"}, {"frequency_cm-1": 254, "symmetry": "Au (∥ b)", "relative_intensity": 0, "raman_active": false, "kinetic_energy": "O 61%, S 35%", "motion": "turns SO₃ groups"}, {"frequency_cm-1": 256, "symmetry": "Bu (⊥ b)", "relative_intensity": 0, "raman_active": false, "kinetic_energy": "O 73%, S 18%", "motion": "turns SO₃ groups"}, {"frequency_cm-1": 267, "symmetry": "Bu (⊥ b)", "relative_intensity": 12, "raman_active": false, "kinetic_energy": "O 59%, Ge 26%"}, {"frequency_cm-1": 274, "symmetry": "Au (∥ b)", "relative_intensity": 0, "raman_active": false, "kinetic_energy": "O 51%, Ge 42%"}, {"frequency_cm-1": 274, "symmetry": "Bg", "relative_intensity": null, "raman_active": true, "kinetic_energy": "O 72%, S 28%", "motion": "turns SO₃ groups"}, {"frequency_cm-1": 283, "symmetry": "Ag", "relative_intensity": null, "raman_active": true, "kinetic_energy": "O 53%, S 47%", "motion": "shifts SO₃ groups"}, {"frequency_cm-1": 283, "symmetry": "Bg", "relative_intensity": null, "raman_active": true, "kinetic_energy": "O 72%, S 28%", "motion": "turns SO₃ groups"}, {"frequency_cm-1": 299, "symmetry": "Bu (⊥ b)", "relative_intensity": 26, "raman_active": false, "kinetic_energy": "Ge 56%, O 41%"}, {"frequency_cm-1": 304, "symmetry": "Au (∥ b)", "relative_intensity": 0, "raman_active": false, "kinetic_energy": "O 77%, Ge 19%"}, {"frequency_cm-1": 324, "symmetry": "Ag", "relative_intensity": null, "raman_active": true, "kinetic_energy": "O 93%", "motion": "turns SO₃ groups"}, {"frequency_cm-1": 326, "symmetry": "Bu (⊥ b)", "relative_intensity": 21, "raman_active": false, "kinetic_energy": "O 54%, Ge 30%, S 15%"}, {"frequency_cm-1": 330, "symmetry": "Au (∥ b)", "relative_intensity": 0, "raman_active": false, "kinetic_energy": "O 52%, Ge 26%, S 22%"}, {"frequency_cm-1": 364, "symmetry": "Ag", "relative_intensity": null, "raman_active": true, "kinetic_energy": "O 92%", "motion": "turns SO₃ groups"}, {"frequency_cm-1": 383, "symmetry": "Au (∥ b)", "relative_intensity": 9, "raman_active": false, "kinetic_energy": "O 63%, Ge 30%"}, {"frequency_cm-1": 384, "symmetry": "Bu (⊥ b)", "relative_intensity": 9, "raman_active": false, "kinetic_energy": "O 46%, Ge 38%, S 16%"}, {"frequency_cm-1": 405, "symmetry": "Bg", "relative_intensity": null, "raman_active": true, "kinetic_energy": "O 95%"}, {"frequency_cm-1": 514, "symmetry": "Ag", "relative_intensity": null, "raman_active": true, "kinetic_energy": "O 90%", "motion": "bends SO₃ groups"}, {"frequency_cm-1": 533, "symmetry": "Bg", "relative_intensity": null, "raman_active": true, "kinetic_energy": "O 83%, S 17%", "motion": "bends SO₃ groups"}, {"frequency_cm-1": 548, "symmetry": "Bg", "relative_intensity": null, "raman_active": true, "kinetic_energy": "O 86%", "motion": "bends SO₃ groups"}, {"frequency_cm-1": 549, "symmetry": "Ag", "relative_intensity": null, "raman_active": true, "kinetic_energy": "O 86%", "motion": "bends SO₃ groups"}, {"frequency_cm-1": 551, "symmetry": "Au (∥ b)", "relative_intensity": 7, "raman_active": false, "kinetic_energy": "O 76%", "motion": "bends SO₃ groups"}, {"frequency_cm-1": 552, "symmetry": "Bu (⊥ b)", "relative_intensity": 3, "raman_active": false, "kinetic_energy": "O 76%", "motion": "bends SO₃ groups"}, {"frequency_cm-1": 585, "symmetry": "Au (∥ b)", "relative_intensity": 0, "raman_active": false, "kinetic_energy": "O 80%", "motion": "bends SO₃ groups"}, {"frequency_cm-1": 586, "symmetry": "Bu (⊥ b)", "relative_intensity": 3, "raman_active": false, "kinetic_energy": "O 76%, S 16%", "motion": "bends SO₃ groups"}, {"frequency_cm-1": 693, "symmetry": "Ag", "relative_intensity": null, "raman_active": true, "kinetic_energy": "O 64%, S 36%", "motion": "bends SO₃ groups"}, {"frequency_cm-1": 708, "symmetry": "Au (∥ b)", "relative_intensity": 19, "raman_active": false, "kinetic_energy": "O 62%, S 33%", "motion": "bends SO₃ groups"}, {"frequency_cm-1": 718, "symmetry": "Bg", "relative_intensity": null, "raman_active": true, "kinetic_energy": "O 72%, S 28%", "motion": "bends SO₃ groups"}, {"frequency_cm-1": 720, "symmetry": "Bu (⊥ b)", "relative_intensity": 16, "raman_active": false, "kinetic_energy": "O 63%, S 31%", "motion": "bends SO₃ groups"}, {"frequency_cm-1": 790, "symmetry": "Ag", "relative_intensity": null, "raman_active": true, "kinetic_energy": "O 64%, S 36%", "motion": "stretches S–O antisymmetrically"}, {"frequency_cm-1": 800, "symmetry": "Bg", "relative_intensity": null, "raman_active": true, "kinetic_energy": "O 61%, S 39%", "motion": "stretches S–O antisymmetrically"}, {"frequency_cm-1": 813, "symmetry": "Ag", "relative_intensity": null, "raman_active": true, "kinetic_energy": "O 62%, S 38%", "motion": "stretches S–O antisymmetrically"}, {"frequency_cm-1": 832, "symmetry": "Bu (⊥ b)", "relative_intensity": 100, "raman_active": false, "kinetic_energy": "O 65%, S 34%", "motion": "stretches S–O antisymmetrically"}, {"frequency_cm-1": 849, "symmetry": "Au (∥ b)", "relative_intensity": 5, "raman_active": false, "kinetic_energy": "O 63%, S 37%", "motion": "stretches S–O antisymmetrically"}, {"frequency_cm-1": 873, "symmetry": "Bu (⊥ b)", "relative_intensity": 64, "raman_active": false, "kinetic_energy": "O 66%, S 33%", "motion": "stretches S–O antisymmetrically"}, {"frequency_cm-1": 873, "symmetry": "Au (∥ b)", "relative_intensity": 45, "raman_active": false, "kinetic_energy": "O 68%, S 32%", "motion": "stretches S–O antisymmetrically"}, {"frequency_cm-1": 958, "symmetry": "Bg", "relative_intensity": null, "raman_active": true, "kinetic_energy": "O 79%, S 21%", "motion": "stretches S–O"}, {"frequency_cm-1": 976, "symmetry": "Bu (⊥ b)", "relative_intensity": 1, "raman_active": false, "kinetic_energy": "O 82%, S 18%", "motion": "stretches S–O symmetrically"}, {"frequency_cm-1": 981, "symmetry": "Au (∥ b)", "relative_intensity": 0, "raman_active": false, "kinetic_energy": "O 82%, S 17%", "motion": "stretches S–O symmetrically"}, {"frequency_cm-1": 990, "symmetry": "Ag", "relative_intensity": null, "raman_active": true, "kinetic_energy": "O 84%, S 16%", "motion": "stretches S–O symmetrically"}, {"frequency_cm-1": 1003, "symmetry": "Bg", "relative_intensity": null, "raman_active": true, "kinetic_energy": "O 71%, S 29%", "motion": "stretches S–O antisymmetrically"}]}, "ground_state": {"method": "r²SCAN", "program": "dft", "energy_above_hull_meV_per_atom": 32, "magnetic_order": "none"}, "notes_on_the_results": {"notes": ["The Born charges, as means over directions and each element's atoms, are 4.55 for Ge, 2.78 for S and −1.69 for O. A line's dipole needn't follow from the mean Born charges, since their principal values run from 1.39 to 3.69 for S and from −3.31 to −0.83 for O."]}, "run_times": {"this_property": ["r²SCAN DFPT Γ-point phonons, permittivity and Born charges with their ground state (18 atoms, 48 k-points, further k-points of its own for the field's response): 35 s on 16 vCPUs (AMD EPYC)."]}}